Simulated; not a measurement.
{"formula": "La3CoC4", "space_group": "C2/m", "property": "orbital make-up of the electronic states", "method": {"name": "r²SCAN, with Löwdin's projections of the states", "program": "our DFT code", "known_error": "In our tests on 61 crystals, our DFT code and VASP agreed within 0.05 eV on a centre and 1 point on a share nine times in ten, but another choice of orbitals often changes a share by 10 to 60% of itself, and typically moves a centre by 0.1 eV, or by 0.3 for an early metal's d and 0.7 for a metal's p."}, "notes": ["Our DFT code projects the states on free atoms' orbitals, made orthogonal by Löwdin's method, and our own script averages over energy, so counts and shares are approximate.", "A shell's centre is the mean energy of the middle 80% of its filled states, over all its element's atoms, and its marks are the means around their 10% and 90% points. Its count includes its share of the bonds, so a formally empty shell has one too.", "Energies are from the Fermi level, and states are counted down to −12 eV, or −17 for La 5d and C 2p. A shell may have gaps between its marks, so its centre is a mean and needn't be a level. Weight in a distant band can pull a mark far out, and the centre too.", "Densities of states are of both spins, and are converged to about 5%, except beside narrow peaks and in dips. Those at the Fermi level are averaged over about 0.1 eV, so beside a steep edge they take in its tail.", "The rest of the states lies in shells that aren't named, such as most elements' outer s, or in no orbital, as between the atoms. Most metals' empty p shells aren't projected on, so their neighbours' counts and shares take in part of that weight.", "The d shell of La is wide enough to take in part of the neighbours' states, so its weight in the filled states and at the Fermi level can be too high.", "The f shell of La is empty in the free atom, so its count is mixed in from other states, and its weight in the filled states and at the Fermi level depends much on the projection."], "values": {"filled_shells": {"La 5d": {"electrons_per_atom": 2.0, "centre_eV": -2.7, "lower_mark_eV": -7.3, "upper_mark_eV": -0.4}, "La 4f": {"electrons_per_atom": 0.2, "centre_eV": -2.2, "lower_mark_eV": -5.6, "upper_mark_eV": -0.4}, "Co 3d": {"electrons_per_atom": 7.8, "centre_eV": -2.0, "lower_mark_eV": -4.4, "upper_mark_eV": -1.1}, "C 2p": {"electrons_per_atom": 3.1, "centre_eV": -4.77, "lower_mark_eV": -9.7, "upper_mark_eV": -1.8}}, "states_at_the_fermi_level_per_eV_per_atom": 0.19, "mean_states_per_eV_per_atom_in_ranges_from_the_fermi_level": {"−1.5 to 0 eV": 0.45, "−0.3 to 0 eV": 0.24, "0 to 0.3 eV": 0.27, "0 to 1.5 eV": 0.6}, "shares_at_the_fermi_level_percent": {"La 5d": 54, "C 2p": 18, "Co 3d": 12, "La 4f": 8, "the rest": 8}, "states_at_the_fermi_level_per_eV_per_atom_of_its_element": {"La 5d": 0.27, "La 4f": 0.042, "Co 3d": 0.18, "C 2p": 0.067}}, "structure": {"cell": {"a": 16.515, "b": 3.831, "c": 4.35, "beta": 98.33}, "sites": [["La", "2a", 0, 0, 0], ["La", "4i", 0.1752, 0, 0.7175], ["Co", "2d", 0, 0.5, 0.5], ["C", "4i", 0.3346, 0, 0.7725], ["C", "4i", 0.4049, 0, 0.6549]], "relaxed_in": "r²SCAN", "starting_structure": "a guess, made by putting other elements into a known structure and scaling its cell"}, "ground_state": {"method": "r²SCAN", "program": "our DFT code", "energy_above_hull_meV_per_atom": 0, "magnetic_order": "none"}, "notes_on_the_results": {"notes": ["Within 1.5 eV of the Fermi level the density of states, per eV and atom and averaged over about 0.1 eV, is highest (0.96) at the upper end of that range. Within 1.5 eV of the Fermi level it is lowest (0.18) at −0.05 eV."]}, "run_times": {"this_property": ["Our DFT code, r²SCAN single point with density of states (8 atoms, 800 k-points, 4,860-point k-mesh for the density of states): 51 s on 16 vCPUs (AMD EPYC)."]}}